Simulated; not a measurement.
{"formula": "CrSiS3", "space_group": "R-3", "property": "Bader charges", "method": {"name": "r²SCAN+rVV10, with Bader's analysis of the density", "program": "our DFT code", "known_error": "In our tests on over 100 crystals, our DFT code's and VASP's mean charges of an element differed by 0.01 e in the median, and by about 0.3 e at most, in perchlorates, where our DFT code's match a calculation with all the electrons."}, "notes": ["A Bader charge is not an oxidation state: in a salt it's usually smaller, and in an alloy it also counts how the atoms share the space.", "Our own script averages the atoms' charges, and gives any maximum of the density on a bond between two like atoms of a non-metal or metalloid to those atoms.", "The remaining notes are on the crystal's structure and ground state.", "Without a U, the gap in r²SCAN+rVV10 of a compound with moments on an open d shell can be several times too narrow.", "r²SCAN+rVV10 can choose the wrong magnetic order, or give one to a crystal that really has none."], "values": {"mean_charges_e": {"Cr": 1.4, "Si": 1.99, "S": -1.13}, "mean_basin_volumes_Å3": {"Cr": 9.9, "Si": 6.7, "S": 25.5}}, "structure": {"cell": {"a": 5.894, "c": 18.845}, "sites": [["Cr", "6c", 0, 0, 0.1663], ["Si", "6c", 0, 0, 0.4414], ["S", "18f", 0.0014, 0.356, 0.4179]], "relaxed_in": "r²SCAN+rVV10", "starting_structure": "a guess, made by putting other elements into another crystal's structure, and relaxing or resizing it with learned potentials"}, "ground_state": {"method": "r²SCAN+rVV10", "program": "our DFT code", "energy_above_hull_meV_per_atom": 25, "magnetic_order": "antiferromagnetic"}, "run_times": {"this_property": ["Our DFT code, r²SCAN+rVV10 single point with Bader charges (10 atoms, 200 k-points, spin-polarised): 20 s on 16 vCPUs (AMD EPYC)."]}}